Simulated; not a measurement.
{"material": "Cmcm LaRh(010) on Fm-3m Cs₂ZrCl₆(110)", "family": "metals on semiconductors and insulators", "design": {"substrate": "Cs2ZrCl6", "film": "LaRh", "fit": 1}, "method": "One abrupt interface between two stoichiometric slabs in vacuum, at 0 K, with the film strained to the substrate. Indices are on the axes of each space group's standard setting. Each crystal was relaxed beforehand in r²SCAN+rVV10 in VASP. The learned potential PET-MAD ranked its faces and endings, and with D3 chose the arrangement, and but for magnetic metals and some other magnets set the film's thinning and inner displacements and each slab's far face, which DFT holds as they are. r²SCAN+rVV10 in our DFT code (PAW, 480 eV, dipole correction) relaxed up to 6 Å on each side of the interface, and the same atoms of each slab alone, for up to three pairs of endings. The values are those of the pair with the highest work of separation less the cost of its two cuts, which is the potential's less what the bare slabs gain in DFT. Band edges are those of the unstrained bulk crystals in HSE06, plus any spin–orbit shift from r²SCAN in VASP, lined up by the atoms' potentials in each slab's middle, and followed to the interface along any field there.", "check_against_measurements": {"summary": "The barriers were compared with published measurements on 249 pairs, whatever face was measured and with a pair's two barriers related by its measured gap, and were 0.45 eV off for electrons and 0.53 for holes (root mean square), with the largest misses on wide gaps. Their differences between two substrates under one metal beat predicting none, though for electrons only narrowly without the gaps of over 5 eV, but those between two metals on one substrate didn't: they were 0.44 eV off against 0.38, though 70% of those measured at 0.2 eV or more had the right sign. The works were compared with those of 62 pairs, mostly from liquid drops on ceramics or glass and then raised by 28% (the median by which the solid metals' calculated surface energies exceed their liquids' measured surface tensions), and were 0.76 J/m² too high on average, most of all on nitrides, SiC and diamond, and their differences were worse than predicting none (1.04 against 0.54 J/m²). The dipole is unchecked. Where two metals' barriers were calculated to differ by 0.65 eV or more, the measured difference was typically a third of that, so a ranking of metals is the calculation's, and may not hold in real contacts. The 25 electron barriers that were calculated at 0.6 eV or less, with 1.5 eV or more for holes, were 0.5 eV too low on average. About a fifth of the library was added after this comparison: most of its magnets, ordered alloys and semimetals, every crystal of over 24 atoms, and those with Pr, Nd or a noble gas. Eleven electron barriers with those metals, seven of them Cr's, were then 0.77 eV off, or 0.43 without Cr on BN, which was 2.2 eV too low. Three more were stopped unfinished.", "properties": {"electron barrier": {"bar": "missed, with an error in a change of substrate of 0.63 eV, against a bar of 0.40 and 1.31 for predicting no change", "least_change_taken_as_resolved": "0.65 eV"}, "hole barrier": {"bar": "missed, with an error in a change of substrate of 0.80 eV, against a bar of 0.40 and 1.71 for predicting no change", "least_change_taken_as_resolved": "0.8 eV"}}, "failed": {"a barrier's change between two metals on one substrate": "an error of 0.44 eV, against a bar of 0.40 and 0.38 for predicting no change", "work of separation": "an error in a change of 1.04 J/m², against a bar of 0.45 and 0.54 for predicting no change"}}, "known_limit": "Against measurements of liquid metals on crystals with a gap, this method's works of separation did worse than predicting no change. They are those of ideal, clean faces, and can be many times the measured ones, above all on diamond, SiC and nitrides. Our DFT code often warns that a k-mesh, which is shifted off Γ, lacks the crystal's symmetry. For 107 bulk crystals with that warning, the HSE06 gaps were within 0.1 eV of VASP's. Its effect on the slabs is untested.", "warnings": ["Nothing tests how far the two crystals would react in time, or whether this interface could be grown. Other faces, endings or oxygen contents can give very different values."], "caution": "Some of these results are doubtful; see the notes after them.", "substrate": {"formula": "Cs2ZrCl6", "space_group": "Fm-3m", "lattice_lengths_A": [10.317, 10.317, 10.317], "face": "(110)", "cells_in_the_ending": 1, "outer_planes_before_relaxing": "Cl₂, Cs₂ZrCl₂ at 1.7 Å (the cut goes through a plane of Cl₄, and leaves it partly filled, with Cl₂)", "on_the_relaxed_bare_face": "each element's outermost atom lies at a depth of 0.0 Å for Cl, 1.6 Å for Zr and 1.8 Å for Cs", "hse06_gap_eV": 4.92, "r2scan_rvv10_gap_without_spin_orbit_coupling_eV": 4.04, "spin_orbit_coupling_included": true, "bare_ionisation_energy_eV": 8.16, "bare_electron_affinity_eV": 3.23}, "film": {"formula": "LaRh", "space_group": "Cmcm", "lattice_lengths_A": [3.966, 11.513, 4.098], "face": "(010)", "cells_in_the_ending": 1, "outer_planes_before_relaxing": "La, Rh at 0.6 Å, Rh at 2.6 Å", "on_the_relaxed_bare_face": "each element's outermost atom lies at a depth of 0.0 Å for La and 0.6 Å for Rh", "note": "The lattice lengths are the unstrained crystal's, and the bare levels the strained film's.", "bare_work_function_eV": 2.87}, "fit": "9 cells of LaRh(010) on 2 of Cs₂ZrCl₆(110), with [30-1] along [1-1-2], in 150.5 Å² and 162 atoms; the film is strained by +2.8% and +0.1% in the plane and −2.4% along its normal", "values": {"electron_barrier_eV": 0.4, "hole_barrier_eV": 4.53, "work_of_separation_J_per_m2": 0.38, "shortest_distance_across_A": 2.49, "interface_dipole_eV": -0.76}, "standard_errors": {"electron_barrier_eV": 0.2, "hole_barrier_eV": 0.2, "interface_dipole_eV": 0.2}, "definitions": {"electron_barrier_eV": "The substrate's conduction edge less the Fermi level.", "hole_barrier_eV": "The Fermi level less the substrate's valence edge.", "work_of_separation_J_per_m2": "The energy to part the interface into two relaxed slabs, with the film still strained.", "shortest_distance_across_A": "The shortest distance between an atom of the substrate and one of the film.", "interface_dipole_eV": "How far joining raises the film's levels against the substrate's, from where a common vacuum level puts them.", "standard_errors": "Rough allowances for tied endings, a field in a slab, charge in r²SCAN's bands or a semimetal's gap on the k-mesh. They aren't statistical, and leave out the method's own error."}, "search": ["the learned potential PET-MAD, with D3's dispersion, relaxed 32 placings, and has a work of separation of 0.52 J/m² for this one", "Cs₂ZrCl₆ ends, before relaxing and in one cell of its face, in Cl₂, Cs₂ZrCl₂ at 1.7 Å (the cut goes through a plane of Cl₄, and leaves it partly filled, with Cl₂)", "LaRh ends, before relaxing and in one cell of its face, in La, Rh at 0.6 Å, Rh at 2.6 Å"], "other_endings": [], "bonding": "shortest distance across 2.49 Å (Rh–Cl, the film's atom first); contacts within 1.17 times their covalent radii and 0.7 Å of both atoms' shortest: Rh–Cl 1.3 per nm² at 2.49 Å, La–Cl 5.3 per nm² at 2.79–3.23 Å, La–Cs 2.7 per nm² at 4.67–4.92 Å", "structure": {"cell_A": [[7.295, 10.317, 0.0], [-7.295, 10.317, 0.0], [0.0, 0.0, 43.2]], "symbols": "Cl Cl Cs Cs Zr Cl Cl Cl Cl Cl Cl Cs Cs Zr Cl Cl Cl Cl Cl Cl Cs Cs Zr Cl Cl Cl Cl Cl Cl Cs Cs Zr Cl Cl Cl Cl Cl Cl Cs Cs Zr Cl Cl Cl Cl Cl Cl Cs Cs Zr Cl Cl Cl Cl Cl Cl Cs Cs Zr Cl Cl Cl Cl Cl Cl Cs Cs Zr Cl Cl Cl Cl Cl Cl Cs Cs Zr Cl Cl Cl Cl Cl Cl Cs Cs Zr Cl Cl Cl Cl La Rh Rh La La Rh Rh La La Rh Rh La La Rh Rh La La Rh Rh La La Rh Rh La La Rh Rh La La Rh Rh La La Rh Rh La La Rh Rh La La Rh Rh La La Rh Rh La La Rh Rh La La Rh Rh La La Rh Rh La La Rh Rh La La Rh Rh La La Rh Rh La", "substrate_atoms": 90, "positions_from_the_learned_potential_A": [[-1.8, 10.32, 7.25], [-5.5, 10.31, 7.25], [-3.65, 12.76, 9.08], [3.65, 7.87, 9.07], [7.29, 10.32, 8.9], [-0.0, 7.84, 8.98], [-0.0, 2.48, 8.98], [1.71, 10.32, 10.73], [5.58, 10.31, 10.73], [1.92, 5.16, 10.87], [-1.92, 15.47, 10.87], [0.0, 7.76, 12.62], [0.0, 2.56, 12.62], [3.65, 5.16, 12.65], [-3.65, 13.0, 12.66], [3.65, 7.63, 12.66], [-1.9, 15.48, 14.39], [1.9, 5.16, 14.39], [5.55, 10.32, 14.54], [1.75, 10.32, 14.54], [-3.65, 12.9, 16.29], [3.65, 7.74, 16.29], [-0.0, 0.0, 16.29], [0.0, 7.84, 16.29], [0.0, 2.47, 16.29], [-5.55, 10.32, 18.04], [-1.75, 10.32, 18.04], [1.9, 5.16, 18.19], [-1.9, 15.48, 18.19], [0.0, 7.78, 19.82], [0.01, 2.49, 19.86], [-3.64, 15.48, 19.88], [-3.64, 13.0, 19.94], [3.65, 7.64, 19.94], [-1.89, 15.45, 21.7], [1.9, 5.18, 21.7], [-1.71, 10.16, 22.28], [-5.73, 10.24, 22.04], [-3.72, 12.96, 23.33], [3.74, 7.68, 23.33], [-7.29, 10.31, 24.07], [0.44, 7.83, 24.45], [0.04, 2.53, 24.3], [-4.9, 10.39, 24.95], [-1.77, 9.8, 25.85], [5.49, 10.32, 7.25], [1.79, 10.31, 7.25], [3.65, 12.76, 9.08], [-3.65, 7.87, 9.07], [-0.0, 10.32, 8.9], [-0.0, 18.16, 8.98], [-0.0, 12.8, 8.98], [-5.59, 10.32, 10.73], [-1.72, 10.31, 10.73], [1.92, 15.48, 10.87], [-1.92, 5.15, 10.87], [0.0, 18.08, 12.62], [0.0, 12.87, 12.62], [-3.65, 5.16, 12.65], [3.64, 13.0, 12.66], [-3.65, 7.63, 12.66], [-1.9, 5.16, 14.39], [1.9, 15.48, 14.39], [-1.75, 10.32, 14.54], [-5.55, 10.32, 14.54], [3.65, 12.9, 16.29], [-3.65, 7.74, 16.29], [0.0, 10.32, 16.29], [-0.0, 18.16, 16.29], [0.0, 12.79, 16.29], [1.75, 10.32, 18.04], [5.55, 10.32, 18.04], [1.9, 15.48, 18.19], [-1.9, 5.16, 18.19], [0.01, 18.15, 19.86], [0.01, 12.86, 19.82], [-3.65, 5.16, 19.89], [3.65, 13.01, 19.98], [-3.65, 7.63, 19.98], [-1.89, 5.19, 21.71], [1.88, 15.44, 21.71], [5.75, 10.39, 22.03], [1.71, 10.44, 22.28], [3.76, 13.01, 23.43], [-3.78, 7.62, 23.45], [0.0, 10.29, 24.03], [-0.03, 18.1, 24.31], [-0.44, 12.75, 24.45], [1.78, 10.78, 25.84], [4.91, 10.27, 24.93], [-1.61, 9.14, 35.95], [-2.0, 6.28, 35.37], [0.03, 10.29, 33.44], [-0.39, 7.43, 32.92], [0.02, 10.29, 30.48], [-0.31, 7.26, 30.05], [-1.4, 8.94, 28.21], [-2.0, 6.16, 27.5], [0.83, 5.7, 35.95], [0.43, 2.84, 35.37], [2.46, 6.86, 33.44], [2.04, 3.99, 32.92], [2.46, 6.8, 30.55], [2.03, 3.94, 30.04], [0.73, 5.43, 28.08], [0.37, 2.75, 27.32], [-4.04, 12.58, 35.95], [-4.43, 9.72, 35.37], [-2.4, 13.73, 33.44], [-2.82, 10.87, 32.92], [-2.42, 13.79, 30.55], [-2.79, 10.9, 29.89], [-3.88, 12.86, 28.06], [-4.47, 9.74, 27.63], [2.45, 17.16, 35.95], [2.05, 14.3, 35.37], [-3.21, 8.0, 33.44], [-3.63, 5.13, 32.92], [-3.21, 7.99, 30.52], [-3.62, 5.13, 30.01], [-4.76, 6.86, 28.0], [2.06, 14.42, 27.5], [4.88, 13.73, 35.95], [4.48, 10.86, 35.37], [-0.78, 4.56, 33.44], [-1.2, 1.7, 32.92], [-0.82, 4.48, 30.52], [-1.16, 1.66, 29.96], [4.83, 13.73, 28.01], [4.51, 10.83, 27.63], [0.02, 20.6, 35.95], [-0.38, 17.74, 35.37], [-5.64, 11.44, 33.44], [-6.06, 8.57, 32.92], [-5.66, 11.46, 30.52], [1.21, 18.92, 29.96], [0.01, 20.59, 27.9], [-0.34, 17.82, 27.33], [1.64, 11.43, 35.95], [1.24, 8.57, 35.37], [3.27, 12.59, 33.44], [2.85, 9.72, 32.92], [3.25, 12.6, 30.52], [2.84, 9.7, 29.91], [1.47, 11.65, 28.22], [1.24, 8.31, 27.49], [4.07, 7.99, 35.95], [-3.62, 15.45, 35.37], [5.7, 9.15, 33.44], [-2.01, 16.6, 32.92], [5.69, 9.12, 30.52], [-1.99, 16.64, 30.02], [3.92, 7.75, 28.06], [-3.63, 15.43, 27.43], [-0.8, 14.87, 35.95], [-1.19, 12.01, 35.37], [0.84, 16.03, 33.44], [0.42, 13.16, 32.92], [0.85, 16.11, 30.52], [0.37, 13.32, 30.05], [-0.65, 15.15, 28.08], [-1.18, 12.26, 27.49]], "relaxed_positions_A": [[-1.8, 10.32, 7.25], [-5.5, 10.31, 7.25], [-3.65, 12.76, 9.08], [3.65, 7.87, 9.07], [7.29, 10.32, 8.9], [-0.0, 7.84, 8.98], [-0.0, 2.48, 8.98], [1.71, 10.32, 10.73], [5.58, 10.31, 10.73], [1.92, 5.16, 10.87], [-1.92, 15.47, 10.87], [0.0, 7.76, 12.62], [0.0, 2.56, 12.62], [3.65, 5.16, 12.65], [-3.65, 13.0, 12.66], [3.65, 7.63, 12.66], [-1.9, 15.48, 14.39], [1.9, 5.16, 14.39], [5.55, 10.32, 14.54], [1.75, 10.32, 14.54], [-3.65, 12.9, 16.29], [3.65, 7.74, 16.29], [0.0, 0.0, 16.29], [0.0, 7.84, 16.29], [0.0, 2.47, 16.29], [-5.55, 10.32, 18.04], [-1.75, 10.32, 18.04], [1.9, 5.16, 18.19], [-1.9, 15.48, 18.19], [0.0, 7.8, 19.97], [0.01, 2.5, 19.97], [-3.65, 15.47, 19.9], [-3.64, 12.99, 19.91], [3.65, 7.64, 19.91], [-1.88, 15.46, 21.69], [1.88, 5.16, 21.69], [-1.68, 10.2, 22.2], [-5.71, 10.26, 21.98], [-3.69, 12.92, 23.32], [3.71, 7.69, 23.32], [-7.29, 10.31, 24.03], [0.39, 7.82, 24.36], [0.03, 2.51, 24.22], [-4.92, 10.39, 24.92], [-1.81, 9.82, 25.77], [5.49, 10.32, 7.25], [1.79, 10.31, 7.25], [3.65, 12.76, 9.08], [-3.65, 7.87, 9.07], [-0.0, 10.32, 8.9], [-0.0, 18.16, 8.98], [-0.0, 12.8, 8.98], [-5.59, 10.32, 10.73], [-1.72, 10.31, 10.73], [1.92, 15.48, 10.87], [-1.92, 5.15, 10.87], [0.0, 18.08, 12.62], [0.0, 12.87, 12.62], [-3.65, 5.16, 12.65], [3.64, 13.0, 12.66], [-3.65, 7.63, 12.66], [-1.9, 5.16, 14.39], [1.9, 15.48, 14.39], [-1.75, 10.32, 14.54], [-5.55, 10.32, 14.54], [3.65, 12.9, 16.29], [-3.65, 7.74, 16.29], [0.0, 10.32, 16.29], [0.0, 18.16, 16.29], [0.0, 12.79, 16.29], [1.75, 10.32, 18.04], [5.55, 10.32, 18.04], [1.9, 15.48, 18.19], [-1.9, 5.16, 18.19], [-0.0, 18.12, 19.97], [-0.0, 12.83, 19.97], [-3.65, 5.16, 19.91], [3.65, 12.99, 19.94], [-3.65, 7.64, 19.95], [-1.88, 5.18, 21.71], [1.88, 15.45, 21.71], [5.73, 10.36, 21.98], [1.69, 10.41, 22.2], [3.73, 12.94, 23.4], [-3.72, 7.67, 23.41], [0.01, 10.3, 24.04], [-0.02, 18.1, 24.22], [-0.37, 12.77, 24.36], [1.83, 10.77, 25.77], [4.94, 10.24, 24.91], [-1.61, 9.14, 36.1], [-2.0, 6.28, 35.52], [0.03, 10.29, 33.58], [-0.39, 7.43, 33.07], [0.02, 10.3, 30.51], [-0.36, 7.28, 30.02], [-1.31, 8.92, 28.05], [-1.97, 6.16, 27.48], [0.83, 5.7, 36.1], [0.43, 2.84, 35.52], [2.46, 6.86, 33.58], [2.04, 3.99, 33.07], [2.43, 6.83, 30.63], [2.12, 3.93, 30.04], [0.74, 5.39, 28.13], [0.38, 2.79, 27.29], [-4.04, 12.58, 36.1], [-4.44, 9.72, 35.52], [-2.4, 13.73, 33.58], [-2.82, 10.87, 33.07], [-2.39, 13.76, 30.64], [-2.77, 10.8, 29.9], [-3.82, 12.73, 28.1], [-4.45, 9.69, 27.58], [2.45, 17.16, 36.1], [2.05, 14.3, 35.52], [-3.21, 8.0, 33.58], [-3.63, 5.13, 33.07], [-3.18, 8.0, 30.58], [-3.63, 5.14, 30.0], [-4.76, 6.91, 28.08], [2.01, 14.42, 27.48], [4.88, 13.73, 36.1], [4.48, 10.86, 35.52], [-0.78, 4.56, 33.58], [-1.2, 1.69, 33.07], [-0.79, 4.47, 30.6], [-1.12, 1.67, 29.95], [4.8, 13.69, 28.08], [4.49, 10.9, 27.58], [0.01, 20.6, 36.1], [-0.38, 17.74, 35.52], [-5.64, 11.44, 33.58], [-6.06, 8.57, 33.07], [-5.65, 11.46, 30.57], [1.16, 18.92, 29.95], [0.01, 20.61, 27.85], [-0.35, 17.8, 27.29], [1.64, 11.43, 36.1], [1.24, 8.57, 35.52], [3.27, 12.59, 33.58], [2.85, 9.72, 33.07], [3.22, 12.59, 30.58], [2.81, 9.79, 29.91], [1.35, 11.66, 28.05], [1.27, 8.3, 27.43], [4.07, 7.99, 36.1], [-3.62, 15.45, 35.52], [5.7, 9.15, 33.58], [-2.01, 16.6, 33.07], [5.69, 9.13, 30.57], [-2.07, 16.66, 30.04], [3.86, 7.86, 28.09], [-3.63, 15.45, 27.53], [-0.8, 14.87, 36.1], [-1.19, 12.01, 35.52], [0.84, 16.03, 33.58], [0.42, 13.16, 33.07], [0.83, 16.12, 30.6], [0.4, 13.3, 30.02], [-0.7, 15.19, 28.13], [-1.23, 12.29, 27.44]], "largest_force_eV_per_A": 0.058}, "notes_on_the_results": {"warnings": ["Cs₂ZrCl₆'s bare levels, and so the dipole, are those of its partly filled plane, and may be far from a real surface's. So may the line-up, where the crystals hardly bond.", "The Fermi level has reached r²SCAN's own conduction band, whose carriers hold it back, so the barriers are less sure. The edges are read just behind the relaxed atoms."]}, "run_times": ["structure search with the learned potential PET-MAD and D3 (162 atoms): 266 s on 16 vCPUs (AMD EPYC).", "r²SCAN+rVV10 potentials and edges of a bulk crystal in our DFT code (9 atoms): 8 s on 16 vCPUs (AMD EPYC).", "HSE06 band edges of a bulk crystal in our DFT code (9 atoms): 10 s on 16 vCPUs (AMD EPYC).", "r²SCAN+rVV10 relaxation of a slab in our DFT code, 2 runs (90 to 162 atoms): 74 to 1,046 s each on 16 vCPUs (AMD EPYC).", "r²SCAN+rVV10 single point of a slab in our DFT code (162 atoms): 479 s on 60 vCPUs (AMD EPYC).", "r²SCAN+rVV10 single point of a slab in our DFT code (90 atoms): 147 s on 16 vCPUs (AMD EPYC).", "r²SCAN+rVV10 relaxation of a slab in our DFT code (72 atoms): 333 s on 16 vCPUs (AMD EPYC).", "r²SCAN+rVV10 single point of a slab in our DFT code (72 atoms): 670 s on 16 vCPUs (AMD EPYC)."]}